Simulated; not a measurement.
{"subject": "Segregation of Ru to the Σ3 (112)[1-10] symmetric tilt boundary of W (bcc)", "series": ["Guests at the Σ3 (112)[1-10] symmetric tilt boundary of W (bcc), in which the guest changes", "Ru at the grain boundaries of W (bcc), in which the boundary changes", "Ru at the Σ3 (112)[1-10] symmetric tilt boundary of bcc metals, in which the host changes"], "method": "Plane-wave PAW r²SCAN, at a cutoff of 450 eV, with no spin–orbit coupling, zero-point energy or entropy. The periodic cell has 120 sites and one guest for every 0.74 nm² of the boundary, 9.0 Å from its images. Its size is fixed, and its second boundary, whose atoms are held, is 13.0 Å away. The learned potential PET-MAD proposed forms at the boundary from 18 starts. r²SCAN relaxed 3 of those forms, mostly the likeliest to be lowest. The perfect crystal, in a cell of 128 sites, was searched likewise. The starts had the guest both on sites and in holes, and an atom that it replaces goes to the perfect crystal. A guest beside a vacancy wasn't tried, and a large one may lie lower there. Relaxations ran to 0.015 eV/Å, looser than the program's default, on 6 k-points with a Gaussian smearing of 0.25 eV. Each energy is a single point on 30 k-points, at a smearing of 0.15 eV, with a search for lower electronic states, extrapolated to no smearing. In those the program solves a few k-points and interpolates to the rest, which isn't its default, and the search's trials take a coarser mesh. The other cells' meshes are about as dense. The other methods are such single points on r²SCAN's lowest structures, scaled to their own volume of W: PBEsol (360 eV, lengths × 0.9952) and RPBE (360 eV, lengths × 1.0091). Neighbours are an element's atoms up to 1.25 times as far as its nearest. A segregation energy is a form's energy less that of the guest's lowest form in the perfect crystal, so a negative one means that the boundary binds it. Whether the guest would dissolve or precipitate isn't tested.", "known_errors": "In our tests on 14 cases in metals, twice the area moved the lowest segregation energy by 0.04 eV on average (6% of the mean size, and at most 0.20 eV), and the change in the work of separation by 0.05 eV on average (5% of the mean size, and at most 0.39 eV). Harder searches on other potentials found a form over 0.05 eV lower, in the bulk or at the boundary, in none of 40 random cases, and on the faces in 1 of 40.", "lab_check": "This sort missed its lab check, of segregation energies in metals. Differences between guests' enthalpies in one metal were off by 0.43 eV, or 139% of their measured size. The median of three of our higher-energy boundaries stood for a polycrystal. Ours is the lowest site's energy at 0 K, while a measurement is made hot, and averages over many sites.", "clean_boundary": {"method": "r²SCAN", "crystal": "bcc", "sigma": 3, "disorientation_deg": 60.0, "energy_J_m2": 0.831, "excess_volume_A": 0.09, "work_of_separation_J_m2": 6.65, "roomiest_hole_radius_A": 1.97, "roomiest_hole_radius_in_the_bulk_A": 1.77, "repeat_in_coincidence_cells": 1, "found_by": "A search of 3,727 trials on interatomic potentials, ranked by the learned PET-MAD, varied the grains' slide, the boundary's number of atoms and its repeat, at the crystal's composition. r²SCAN relaxed the lowest candidates, and this is the lowest of those that ended soundly, or the simplest that ties with it."}, "in_the_perfect_crystal": [{"form": "in place of W", "r²SCAN": {"site_without_the_guest": {"neighbours": "14 W at a mean 2.92 Å", "Voronoi_volume_A3": 15.9}, "guest_to_neighbours_A": {"W": [2.75, 2.75, 2.75, 2.75, 2.75, 2.75, 2.75, 2.76, 3.14, 3.14, 3.14, 3.14, 3.15, 3.15]}, "guest_Voronoi_volume_A3": 16.0, "largest_move_of_the_host_A": 0.02, "guest_Bader_charge_e": -0.75}}], "at_the_boundary": [{"form": "in place of W, 1.4 Å from the plane", "such_places_per_nm2": 16.26, "r²SCAN": {"site_without_the_guest": {"neighbours": "13 W at a mean 2.91 Å", "Voronoi_volume_A3": 16.2}, "guest_to_neighbours_A": {"W": [2.69, 2.69, 2.69, 2.71, 2.72, 2.79, 2.85, 2.85, 3.07, 3.14, 3.14, 3.15, 3.15]}, "guest_Voronoi_volume_A3": 16.0, "largest_move_of_the_host_A": 0.08, "guest_Bader_charge_e": -0.76, "segregation_energy_eV": -0.63}}, {"form": "in place of W, on the plane (the roomiest site)", "such_places_per_nm2": 8.13, "r²SCAN": {"site_without_the_guest": {"neighbours": "14 W at a mean 2.96 Å", "Voronoi_volume_A3": 16.5}, "guest_to_neighbours_A": {"W": [2.73, 2.75, 2.75, 2.78, 2.78, 2.78, 2.79, 2.79, 3.16, 3.16, 3.16, 3.16, 3.22, 3.23]}, "guest_Voronoi_volume_A3": 16.4, "largest_move_of_the_host_A": 0.03, "guest_Bader_charge_e": -0.73, "segregation_energy_eV": -0.53}}, {"form": "in place of W, 2.6 Å from the plane (the tightest site)", "such_places_per_nm2": 16.26, "r²SCAN": {"site_without_the_guest": {"neighbours": "14 W at a mean 2.93 Å", "Voronoi_volume_A3": 15.9}, "guest_to_neighbours_A": {"W": [2.73, 2.73, 2.73, 2.76, 2.76, 2.76, 2.77, 2.78, 3.12, 3.12, 3.15, 3.15, 3.15, 3.2]}, "guest_Voronoi_volume_A3": 15.9, "largest_move_of_the_host_A": 0.03, "guest_Bader_charge_e": -0.74, "segregation_energy_eV": -0.24}}], "lowest_form": {"segregation_energy_eV": {"r²SCAN": -0.63, "PBEsol": -0.59, "RPBE": -0.58}, "agreement": "The methods agree on the sign. In r²SCAN, PBEsol and RPBE the boundary binds the guest. They span 0.05 eV, or 8% of the largest."}, "cohesion": {"method": "The cell is parted at the weakest cut that was found for the clean boundary (others may be as weak) by 13 Å of vacuum, with a dipole correction, and relaxed. The change in the work of separation is the guest's energy on the faces less that in its lowest form at the boundary (Rice and Wang's measure), so a positive one strengthens it and a negative one embrittles it. This is ideal brittle parting, with no plasticity, and it matters only as far as the guest gathers there. r²SCAN relaxed 2 of the potential's forms on the faces.", "lab_check": "This sort passed its lab check, of the sign of a guest's effect on cohesion in metals. Most of those measurements are loose, and the size of the change is unchecked.", "with_the_guest_in_its_lowest_form_on_or_just_under_either_face": {"form": "in place of W, in the outermost plane of a face", "r²SCAN": {"site_without_the_guest": {"neighbours": "8 W at a mean 2.82 Å"}, "guest_to_neighbours_A": {"W": [2.48, 2.62, 2.62, 2.73, 2.77, 3.0, 3.03, 3.04]}, "largest_move_of_the_host_A": 0.03, "guest_Bader_charge_e": -0.79, "change_in_work_function_eV": 0.01, "segregation_energy_eV": -1.38}, "change_in_work_of_separation_eV_per_guest": {"r²SCAN": -0.75, "PBEsol": -0.65, "RPBE": -0.72}, "at_this_coverage": {"r²SCAN": {"J_m2": -0.16, "percent_of_the_clean_work": -2.4}}, "agreement": "The methods agree on the sign. In r²SCAN, PBEsol and RPBE it lowers the work of separation of the boundary. They span 0.10 eV, or 13% of the largest."}, "with_the_guest_left_where_that_cut_finds_it": "the same form"}, "structure": {"about": "The lowest form at the boundary, relaxed in r²SCAN, in Å, from the guest outwards. The boundary is normal to z.", "cell": [[8.963, 0.0, 0.0], [4.482, 8.233, 0.0], [0.0, 0.0, 26.052]], "atoms": "Ru 0.00 0.00 0.00; W 0.00 -0.95 -2.51; W -2.25 0.87 -1.20; W 2.25 0.87 -1.20; W 0.00 2.71 0.06; W 0.00 -0.09 2.72; W 0.00 -2.79 0.07; W -2.24 -1.02 1.43; W 2.24 -1.02 1.43; W 0.00 1.78 -2.49; W -2.22 -1.87 -1.19; W 2.22 -1.87 -1.19; W 2.22 1.74 1.40; W -2.22 1.74 1.41; W 0.00 2.68 2.79; W 0.00 -2.83 2.80; W -2.24 -0.04 -3.78; W 2.24 -0.04 -3.78; W -2.24 3.61 -1.20; W 2.24 3.61 -1.20; W 0.00 -3.69 -2.49; W -4.48 -0.05 0.04; W -2.24 -3.74 1.43; W 2.24 -3.74 1.43; W -2.23 0.83 4.04; W 2.23 0.83 4.04; W -2.24 -1.91 4.04; W 2.24 -1.91 4.04; W 0.00 0.87 -5.08; W -2.24 2.70 -3.78; W 2.24 2.70 -3.78; W -2.24 -2.79 -3.79; W 2.24 -2.79 -3.79; W -4.48 -0.95 -2.50; W 4.48 2.70 0.07; W -4.48 -0.07 2.78; W -4.48 -2.78 0.07; W 0.00 -1.88 -5.09; W 0.00 -0.98 5.34; W 4.48 1.80 -2.51; W 0.00 1.75 5.34; W -2.24 3.57 4.05; W 2.24 3.57 4.05; W 4.48 2.65 2.79; W -4.48 -2.83 2.79; W 0.00 3.61 -5.08; W -4.48 -3.69 -2.49; W 0.00 -3.73 5.35; W -2.24 -0.97 -6.38; W 2.24 -0.97 -6.38; W 4.48 0.87 -5.08; W -2.24 1.78 -6.38; W 2.24 1.78 -6.38; W -2.24 -0.07 6.63; W 2.24 -0.07 6.63; W -4.48 -1.88 -5.08; W -4.48 -0.98 5.34; W 4.48 1.76 5.35; W -2.24 2.67 6.64; W 2.24 2.67 6.64; W -2.24 -2.81 6.64; W 2.24 -2.81 6.64; W 0.00 -0.06 -7.67; W 4.48 3.61 -5.08; W -2.24 -3.71 -6.38; W 2.24 -3.71 -6.38; W -4.48 -3.73 5.35; W 0.00 0.85 7.93; W 0.00 2.68 -7.67; W 0.00 -1.90 7.93; W 0.00 -2.80 -7.67; W 0.00 3.59 7.93; W -4.48 -0.06 -7.67; W 4.48 0.84 7.93; W 4.48 2.68 -7.67; W -2.24 0.87 -8.97; W 2.24 0.87 -8.97; W -4.48 -1.90 7.93; W -4.48 -2.80 -7.67; W -2.24 -1.88 -8.97; W 2.24 -1.88 -8.97; W -2.24 -0.98 9.23; W 2.24 -0.98 9.23; W -2.24 1.76 9.23; W 2.24 1.76 9.23; W 4.48 3.59 7.93; W -2.24 3.61 -8.97; W 2.24 3.61 -8.97; W -2.24 -3.73 9.23; W 2.24 -3.73 9.23; W 0.00 -0.97 -10.23; W 0.00 1.77 -10.23; W 0.00 -0.07 10.52; W 0.00 2.67 10.52; W 0.00 -3.72 -10.23; W 0.00 -2.82 10.52; W -4.48 -0.97 -10.23; W 4.48 1.77 -10.23; W -4.48 -0.07 10.52; W 4.48 2.67 10.52; W -4.48 -3.72 -10.23; W -4.48 -2.82 10.52; W -2.24 -0.04 -11.60; W 2.24 -0.04 -11.60; W -2.24 0.86 11.82; W 2.24 0.86 11.82; W -2.24 2.71 -11.60; W 2.24 2.71 -11.60; W -2.24 -2.78 -11.60; W 2.24 -2.78 -11.60; W -2.24 -1.88 11.82; W 2.24 -1.88 11.82; W -2.24 3.60 11.82; W 2.24 3.60 11.82; W 0.00 -0.97 -12.97; W 0.00 1.77 -12.97; W 0.00 -3.72 -12.97; W -4.48 -0.97 -12.97; W 4.48 1.77 -12.97; W -4.48 -3.72 -12.97"}, "run_times": ["relaxations with the learned potential PET-MAD, which propose the guest's sites, 3 runs (120 to 128 atoms): 57 to 97 s each on 16 vCPUs (AMD EPYC, Intel Xeon).", "r²SCAN relaxation, 12 runs (120 to 129 atoms): 291 to 1,013 s each on 8 vCPUs (AMD EPYC, AMD EPYC 9755, Intel Xeon).", "r²SCAN single point, with a search for lower electronic states, in the DFT code, 7 runs (120 to 128 atoms): 727 to 2,473 s each on 16 vCPUs (AMD EPYC, Intel Xeon).", "PBEsol stresses of the perfect crystal, for its lattice, in the DFT code (1 atoms): 4 s on 16 vCPUs (AMD EPYC).", "PBEsol single point, with a search for lower electronic states, in the DFT code, 4 runs (120 to 128 atoms): 153 to 673 s each on 16 vCPUs (Intel Xeon, Intel Xeon 6975P-C).", "RPBE stresses of the perfect crystal, for its lattice, in the DFT code (1 atoms): 5 s on 16 vCPUs (AMD EPYC).", "RPBE single point, with a search for lower electronic states, in the DFT code, 4 runs (120 to 128 atoms): 200 to 643 s each on 16 vCPUs (Intel Xeon).", "r²SCAN relaxation, in which at least one calculation stopped for want of memory: 850 s on 8 vCPUs (Intel Xeon).", "r²SCAN relaxation (121 atoms): 519 s on 16 vCPUs (AMD EPYC).", "r²SCAN single point, with a search for lower electronic states, in the DFT code (120 atoms): 79 s on one H100.", "PBEsol single point, with a search for lower electronic states, in the DFT code, 2 runs (120 atoms): 30 to 33 s each on one H100.", "RPBE single point, with a search for lower electronic states, in the DFT code, 2 runs (120 atoms): 33 to 35 s each on one H100."]}